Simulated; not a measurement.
{"series": "Paramagnetic O on a site of N, at the charge 0, with S = 1/2", "what_changes": "the host or the site, and with them perhaps the atom that holds the spin", "about": "These values are gathered from the members' own records, and the series may have further members that aren't given here. A pair of members is compared in the methods that have both. The methods disagree on it if two put it in opposite orders, each by more than any stated margin, and it's otherwise too close to tell if one is within that margin. Signs are counted likewise. A percentage is null where the mean size is within the margin. Agreement between methods doesn't show that they're right.", "quantities": [{"quantity": "the isotropic hyperfine coupling of ¹⁷O, in MHz", "methods_and_checks": ["These are calculated by DFT in VASP, in HSE06, a dielectric-dependent PBE0, r²SCAN and PBEsol, all at HSE06's static structure, with no spin–orbit coupling. Even in the hybrids, a small isotropic part can be off by tens of per cent or more for that reason, as each record's tests on radicals show. Each cell has one k-point. For the same spin density a coupling goes as 1/S. Against measured couplings, HSE06's median error in size was 7% for nuclei other than transition-metal guests' own, which passed our check, and 39% for those, which missed it: d³ and d⁵ ions were too small, and the d⁷ and d⁸ ions of Co, Ni and Cu too large."], "members": [{"member": "O_N(0) in bulk hexagonal BN", "HSE06": -77.9, "DD-PBE0": -78.3, "r²SCAN": -86.5, "PBEsol": -73.6}, {"member": "O_N(0) in cubic BN", "note": "never the lowest charge; its spin is spread widely; perhaps not the lowest state", "HSE06": -189.0}, {"member": "O_N(0) in wurtzite AlN", "note": "never the lowest charge", "HSE06": -254.0, "DD-PBE0": -254.0, "r²SCAN": -242.0, "PBEsol": -245.0}]}, {"quantity": "the net spin in the space that is nearer to the guest than to any other atom, in electrons", "methods_and_checks": ["These are calculated by DFT in VASP, in HSE06, a dielectric-dependent PBE0, r²SCAN and PBEsol, all at HSE06's static structure, with no spin–orbit coupling. Even in the hybrids, a small isotropic part can be off by tens of per cent or more for that reason, as each record's tests on radicals show. Each cell has one k-point. For the same spin density a coupling goes as 1/S. Against measured couplings, HSE06's median error in size was 7% for nuclei other than transition-metal guests' own, which passed our check, and 39% for those, which missed it: d³ and d⁵ ions were too small, and the d⁷ and d⁸ ions of Co, Ni and Cu too large."], "members": [{"member": "O_N(0) in bulk hexagonal BN", "HSE06": 0.056, "DD-PBE0": 0.057, "r²SCAN": 0.055, "PBEsol": 0.049}, {"member": "O_N(0) in cubic BN", "note": "never the lowest charge; its spin is spread widely; perhaps not the lowest state", "HSE06": 0.019}, {"member": "O_N(0) in wurtzite AlN", "note": "never the lowest charge", "HSE06": 0.108, "DD-PBE0": 0.108, "r²SCAN": 0.105, "PBEsol": 0.097}]}]}